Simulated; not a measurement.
{"property": "local vibrational modes of a defect", "host": "β-Ga₂O₃", "formula": "Ga2O3", "defect": "an interstitial N", "symbol": "N_i", "charge": "0", "space_group_of_the_host": "C2/m", "series": ["Local modes of an interstitial atom in β-Ga₂O₃", "Local modes of N_i in β-Ga₂O₃, by charge", "Local modes of N_i(0) across hosts"], "method": "Every value is calculated by DFT, and not measured, in the plane-wave PAW program VASP 6.6.1, and is in the meta-GGA r²SCAN unless it's under another method's name. The cell has 80 sites, on the lattice of r²SCAN in our DFT code, with one mean-value k-point, a cutoff of 500 eV and the PAW files Ga_d_GW, N_GW_new and O_GW_new. Each run began with a rough one in PBEsol. The form and spin that it starts from were the lowest at this charge in HSE06, in a search of many sites, shapes and spins in our DFT code, in which this charge is stable for some Fermi levels. That leaves out states whose carrier spreads into the host's bands. Such a search misses a lower form in about 4% of cases. r²SCAN relaxed that start, and moved the light atom (N#1) by ±0.02 Å along three axes. The other force constants began as the perfect supercell's in r²SCAN, with guessed springs for new bonds. Those that a local mode needs were then calculated, by further moves along it, until at least 95% of it lay along calculated moves. That analysis is by our own code. To compare methods, the screened hybrid HSE06 and the GGAs PBEsol and RPBE were each set to relax the defect in that cell, and to move it there along the highest of those modes, up to three (only the highest of a degenerate set), allowing for a small change in their shape. All keep that one lattice. Each method's own would change its values. There is no dispersion term, spin–orbit coupling, temperature or zero-point expansion of the lattice.", "lab_check": "For modes of heavier atoms, r²SCAN passed a check against 45 measured lines in semiconductors, with none in an oxide. It found no mode for one. Its harmonic values of the rest were 2.0% off on average and 9% at worst, and its changes between defects in one host were 8% off, with the right sign in 269 of the 270 that were over 3%. HSE06 was about 2% off, and PBEsol and RPBE 3 to 4% too low. Over both H and heavier atoms, 45 isotope shifts were 4.6% off. Most of the measured lines were read in abstracts, reviews and tables, and no mode in a gap of the host's bands was among them.", "known_error": "In 95 defects in oxides, nitrides and other crystals with wide gaps, a cell of about twice this size changed local modes by 0.5% on average and 2.6% at most, but for one that relaxed otherwise. A 2×2×2 k-mesh changed those of about 120 defects by 0.2% on average and 3% at most. Harder PAW files at 950 eV changed 115 defects' modes by 0.5% on average and 7% at most. Moving every atom changed three defects' by at most 0.2%. A mode near a band's edge can count as local in one cell and not in another, and one can be missed if it's weakly localised, above all in a gap, or if it lies mostly on a displaced neighbour. Under 1,000 cm⁻¹ HSE06's values, which come from its forces, are now and then rough. ", "definitions": "A local mode here lies outside the perfect crystal's phonon bands (over 1% above their top, or in a gap and 2.5% clear of them), and has at least 30% of its kinetic energy on the light atoms and their neighbours. The defect's other atoms may have modes of their own, which are given apart, and only where they were calculated and lie over 2% above the bands. The point group is that of the atoms within about 3 Å of the defect, to 0.05 Å. Modes that it makes degenerate are given as one, at their mean, since the cell's shape and its k-points can split them, and can lower the point group too. Wavenumbers are harmonic unless they're called anharmonic, and are for each element's commonest isotope. Whether a mode shows in infrared absorption or Raman scattering isn't calculated. A light atom's force constants and own wavenumbers are with every other atom held, along its three principal axes, and aren't lines of a spectrum. Its quartiles are those of the wavenumbers among which its kinetic energy along that axis is shared once all atoms move. Inside the host's bands these are rough, since they rest mostly on the perfect crystal's force constants, and are no sharp lines. A small v is a vacancy.", "structure_in_r²SCAN": {"shape": "One N lies 0.56 Å from a 3-fold site of O, with 1 O at 1.33 Å and 2 Ga at 1.89 to 1.94 Å. Of the host's other atoms, these have drawn apart: Ga–O from 1.83 to 2.44 Å and Ga–O from 1.94 to 2.82 Å.", "point_group": "C1", "atoms_Å": {"N#1": "0.000 0.000 0.000", "O#2": "-0.559 1.182 -0.237", "Ga#3": "0.558 0.360 1.769", "Ga#4": "0.334 -1.168 -1.514"}, "largest_force_left_eV/Å": 0.005}, "electrons_in_r²SCAN": {"net_spin_μB": 1, "moments_in_the_atoms'_spheres_μB": {"N#1": 0.51, "O#2": 0.21}, "least_gap_within_one_spin_at_the_k_point_eV": 2.04, "energies_of_other_net_spins_above_it_unrelaxed_eV": {"3 μB": 3.24}}, "top_of_the_host's_phonon_bands_in_r²SCAN": "809 cm⁻¹, from the force constants of a perfect cell of 170 sites. Those lack the long-range field of the longest longitudinal optical waves, which may lie higher, or in a gap. Without that field a gap among the optical bands can also close, and a mode in it then isn't listed.", "local_modes": [{"r²SCAN_wavenumber_cm⁻¹": 1252, "degeneracy": 1, "lies": "55% above the host's phonon bands", "motion": "It mainly stretches O#2–N#1.", "shares_of_its_kinetic_energy": {"N#1": 0.52, "O#2": 0.48}, "moves_for_a_longest_of_1": {"N#1": "0.44 -0.88 0.17", "O#2": "-0.35 0.79 -0.24"}, "changes_of_bonds_with_those_moves": {"N#1–O#2": 1.9, "N#1–Ga#3": -0.13, "N#1–Ga#4": -0.49}, "isotopes_in_r²SCAN": [{"change": "¹⁵N in place of ¹⁴N at N#1", "wavenumber_cm⁻¹": 1230, "shift_cm⁻¹": -21.6}, {"change": "¹⁸O in place of ¹⁶O at O#2", "wavenumber_cm⁻¹": 1218, "shift_cm⁻¹": -33.6}], "by_method_cm⁻¹": {"r²SCAN": 1252, "HSE06": 1339, "PBEsol": 1250, "RPBE": 1231}, "methods'_range_as_%_of_their_mean": 8.5}], "light_atoms_in_r²SCAN": [{"atom": "N#1", "neighbours_Å": {"O#2": 1.328, "Ga#3": 1.889, "Ga#4": 1.941}, "principal_axes": [{"axis": "-0.44 0.89 -0.16", "force_constant_eV/Å²": 45.5, "own_wavenumber_cm⁻¹": 940, "quartiles_cm⁻¹": [370, 1250, 1250]}, {"axis": "-0.14 -0.24 -0.96", "force_constant_eV/Å²": 29.8, "own_wavenumber_cm⁻¹": 761, "quartiles_cm⁻¹": [790, 800, 800]}, {"axis": "0.89 0.40 -0.23", "force_constant_eV/Å²": 4.9, "own_wavenumber_cm⁻¹": 308, "quartiles_cm⁻¹": [250, 300, 340]}]}], "bonds_by_method_Å": {"N#1–O#2": {"r²SCAN": 1.328, "HSE06": 1.312, "PBEsol": 1.324, "RPBE": 1.333}}, "host_crystal": {"primitive_cell_Å": ["0.0000 3.0398 0.0000", "-1.3888 0.0000 5.6410", "6.1283 -1.5199 0.0022"], "supercell_matrices": {"80 sites": [[-1, 1, -1], [2, 0, -1], [-3, -1, -1]]}}, "run_times": ["r²SCAN relaxation, force constants and local modes, in VASP, in the small cell (81 atoms): 7,107 s on 16 vCPUs (Intel Xeon).", "HSE06 relaxation and displacements, in VASP, in the small cell (81 atoms): 4,315 s on 32 vCPUs (AMD EPYC).", "PBEsol relaxation and displacements, in VASP, in the small cell (81 atoms): 611 s on 16 vCPUs (AMD EPYC).", "RPBE relaxation and displacements, in VASP, in the small cell (81 atoms): 1,937 s on 16 vCPUs (AMD EPYC).", "r²SCAN single point at another spin, in VASP, in the small cell (81 atoms): 242 s on 16 vCPUs (AMD EPYC)."]}